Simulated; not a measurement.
{"series": "The 180° wall on (100), in PbTiO₃ alloyed with Sr, in arrangement 1", "what_changes": "the share of its Pb that is replaced", "about": "These values are gathered from the members' own records, and the series may have further members that aren't given here. A pair of members is compared in the methods that have both. The methods disagree on it if two put it in opposite orders, each by more than any stated margin, and it's otherwise too close to tell if one is within that margin. Signs are counted likewise. A percentage is null where the mean size is within the margin. Agreement between methods doesn't show that they're right.", "quantities": [{"quantity": "the wall's energy, in mJ/m²", "methods_and_checks": ["Plane-wave PAW DFT at 0 K in the DFT code. The structures are r²SCAN+rVV10's, and the other methods are single points on those. No directly measured wall energy was found to check these against."], "members": [{"member": "16.7%", "r²SCAN+rVV10": 133.0, "r²SCAN": 137.0, "PBEsol": 126.0, "LDA": 150.0, "HSE06": 155.0}, {"member": "33.3%", "r²SCAN+rVV10": 66.0, "r²SCAN": 69.0, "PBEsol": 67.0, "LDA": 81.0, "HSE06": 81.0}, {"member": "50.0%", "r²SCAN+rVV10": 45.0, "r²SCAN": 48.0, "PBEsol": 47.0, "LDA": 59.0, "HSE06": 58.0}], "agreement": {"margin": 10.0, "all methods": {"on_each_member's_sign": {"agree": 3, "disagree": 0}, "on_each_pair's_order": {"agree": 3, "disagree": 0}}, "r²SCAN against r²SCAN+rVV10": {"on_each_member's_sign": {"agree": 3, "disagree": 0}, "on_each_pair's_order": {"agree": 3, "disagree": 0}, "mean_difference": 3.33, "mean_absolute_difference_as_percent_of_the_mean_size": 4.1, "mean_absolute_difference_in_changes_between_members_as_percent_of_their_mean_size": 1.1}, "PBEsol against r²SCAN+rVV10": {"on_each_member's_sign": {"agree": 3, "disagree": 0}, "on_each_pair's_order": {"agree": 3, "disagree": 0}, "mean_difference": -1.33, "mean_absolute_difference_as_percent_of_the_mean_size": 4.1, "mean_absolute_difference_in_changes_between_members_as_percent_of_their_mean_size": 10.2}, "LDA against r²SCAN+rVV10": {"on_each_member's_sign": {"agree": 3, "disagree": 0}, "on_each_pair's_order": {"agree": 3, "disagree": 0}, "mean_difference": 15.3, "mean_absolute_difference_as_percent_of_the_mean_size": 18.9, "mean_absolute_difference_in_changes_between_members_as_percent_of_their_mean_size": 3.4}, "HSE06 against r²SCAN+rVV10": {"on_each_member's_sign": {"agree": 3, "disagree": 0}, "on_each_pair's_order": {"agree": 3, "disagree": 0}, "mean_difference": 16.7, "mean_absolute_difference_as_percent_of_the_mean_size": 20.5, "mean_absolute_difference_in_changes_between_members_as_percent_of_their_mean_size": 10.2}}}, {"quantity": "the mean barrier to one step of the wall, in mJ/m²", "methods_and_checks": ["Plane-wave PAW DFT at 0 K in the DFT code. The structures are r²SCAN+rVV10's, and the other methods are single points on those. These barriers are for a periodic cell, and none has been checked against a measurement. In AlN eight defects' effects on one changed by 100% of their mean size, on average, in a cell of twice the area. The wall was held flat, so that all the rows of atoms in one plane reverse together. A wall that moves row by row meets lower barriers."], "members": [{"member": "16.7%", "r²SCAN+rVV10": 66.0, "r²SCAN": 69.0, "PBEsol": 66.0, "LDA": 74.0, "HSE06": 84.0}, {"member": "33.3%", "note": "The three steps happen to pass no Sr.", "r²SCAN+rVV10": 29.0, "r²SCAN": 31.0, "PBEsol": 30.0, "LDA": 35.0, "HSE06": 39.0}], "agreement": {"margin": 10.0, "all methods": {"on_each_member's_sign": {"agree": 2, "disagree": 0}, "on_each_pair's_order": {"agree": 1, "disagree": 0}}, "r²SCAN against r²SCAN+rVV10": {"on_each_member's_sign": {"agree": 2, "disagree": 0}, "on_each_pair's_order": {"agree": 1, "disagree": 0}, "mean_difference": 2.5, "mean_absolute_difference_as_percent_of_the_mean_size": 5.3, "mean_absolute_difference_in_changes_between_members_as_percent_of_their_mean_size": 2.7}, "PBEsol against r²SCAN+rVV10": {"on_each_member's_sign": {"agree": 2, "disagree": 0}, "on_each_pair's_order": {"agree": 1, "disagree": 0}, "mean_difference": 0.5, "mean_absolute_difference_as_percent_of_the_mean_size": 1.1, "mean_absolute_difference_in_changes_between_members_as_percent_of_their_mean_size": 2.7}, "LDA against r²SCAN+rVV10": {"on_each_member's_sign": {"agree": 2, "disagree": 0}, "on_each_pair's_order": {"agree": 1, "disagree": 0}, "mean_difference": 7.0, "mean_absolute_difference_as_percent_of_the_mean_size": 14.7, "mean_absolute_difference_in_changes_between_members_as_percent_of_their_mean_size": 5.4}, "HSE06 against r²SCAN+rVV10": {"on_each_member's_sign": {"agree": 2, "disagree": 0}, "on_each_pair's_order": {"agree": 1, "disagree": 0}, "mean_difference": 14.0, "mean_absolute_difference_as_percent_of_the_mean_size": 29.5, "mean_absolute_difference_in_changes_between_members_as_percent_of_their_mean_size": 21.6}}}]}